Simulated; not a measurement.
{"material": "Pd2Be", "structure_type": "space group I4/mmm", "space_group": "I4/mmm (139)", "method": "Plane-wave PAW DFT, on a perfect, fully ordered crystal. r²SCAN, PBEsol and RPBE each relaxed it at 0 K within its space group, and searched its primitive cell for a lower electronic or magnetic state. Each keeps its own lattice. The main method is r²SCAN, whose lattice and moments any further method takes, with no such search. Spin–orbit coupling is left out unless it's named. The values are thermal means at 295 K over the interpolated bands' Fermi surface, of both spins. ρλ is the resistivity times the mean free path if every state has the same path, and at equal specularity and reflection a lower one usually means that walls and grain boundaries cost less. Its mean is that of the mean conductivity. The ballistic conductance is per area of the named plane. Sheets are counted in the double-zone scheme where the space group sticks bands together. These values have no lab check of their own.", "conventional_cell_by_method": {"r²SCAN": {"a_A": 2.7541, "c_A": 9.7928}, "PBEsol": {"a_A": 2.7384, "c_A": 9.7072}, "RPBE": {"a_A": 2.797, "c_A": 9.9427}}, "primitive_cell_in_r²SCAN": {"vectors_A": [[-1.377, 1.377, 4.8964], [1.377, -1.377, 4.8964], [1.377, 1.377, -4.8964]], "fractional_sites": [["Pd", 0.3563, 0.3563, 0.0], ["Pd", 0.6437, 0.6437, 0.0], ["Be", 0.0, 0.0, 0.0]]}, "by_method": {"r²SCAN": {"rho_lambda_1e-16_ohm_m2": {"along a": 8.69, "along c": 10.0, "mean": 9.09}, "ballistic_conductance_1e15_S_m2": {"(001)": 0.756, "(100)": 0.852, "(110)": 0.848, "(101)": 0.829, "(111)": 0.851, "mean over all planes": 0.825}, "area_of_both_spins_per_A2": 33.6, "mean_speed_1e5_m_s": 9.49, "states_per_eV_and_atom": 0.294}, "PBEsol": {"rho_lambda_1e-16_ohm_m2": {"along a": 8.1, "along c": 10.0, "mean": 8.65}, "ballistic_conductance_1e15_S_m2": {"(001)": 0.766, "(100)": 0.902, "(110)": 0.908, "(101)": 0.876, "(111)": 0.909, "mean over all planes": 0.867}, "area_of_both_spins_per_A2": 35.4, "mean_speed_1e5_m_s": 8.76, "states_per_eV_and_atom": 0.348}, "RPBE": {"rho_lambda_1e-16_ohm_m2": {"along a": 8.91, "along c": 10.3, "mean": 9.34}, "ballistic_conductance_1e15_S_m2": {"(001)": 0.735, "(100)": 0.832, "(110)": 0.826, "(101)": 0.808, "(111)": 0.829, "mean over all planes": 0.803}, "area_of_both_spins_per_A2": 32.7, "mean_speed_1e5_m_s": 8.69, "states_per_eV_and_atom": 0.329}, "r²SCAN with spin–orbit coupling": {"rho_lambda_1e-16_ohm_m2": {"along a": 8.73, "along c": 10.1, "mean": 9.14}, "ballistic_conductance_1e15_S_m2": {"(001)": 0.751, "(100)": 0.849, "(110)": 0.842, "(101)": 0.826, "(111)": 0.845, "mean over all planes": 0.82}, "area_of_both_spins_per_A2": 33.4, "mean_speed_1e5_m_s": 9.39, "states_per_eV_and_atom": 0.294}, "LAK": {"rho_lambda_1e-16_ohm_m2": {"along a": 8.85, "along c": 9.99, "mean": 9.2}, "ballistic_conductance_1e15_S_m2": {"(001)": 0.755, "(100)": 0.842, "(110)": 0.832, "(101)": 0.82, "(111)": 0.835, "mean over all planes": 0.815}, "area_of_both_spins_per_A2": 33.2, "mean_speed_1e5_m_s": 9.77, "states_per_eV_and_atom": 0.265}, "TASK": {"rho_lambda_1e-16_ohm_m2": {"along a": 8.89, "along c": 9.71, "mean": 9.15}, "ballistic_conductance_1e15_S_m2": {"(001)": 0.768, "(100)": 0.843, "(110)": 0.829, "(101)": 0.82, "(111)": 0.835, "mean over all planes": 0.82}, "area_of_both_spins_per_A2": 33.4, "mean_speed_1e5_m_s": 10.5, "states_per_eV_and_atom": 0.248}, "HSE06": {"rho_lambda_1e-16_ohm_m2": {"along a": 8.97, "along c": 9.79, "mean": 9.23}, "ballistic_conductance_1e15_S_m2": {"(001)": 0.763, "(100)": 0.837, "(110)": 0.819, "(101)": 0.815, "(111)": 0.825, "mean over all planes": 0.813}, "area_of_both_spins_per_A2": 33.1, "mean_speed_1e5_m_s": 11.5, "states_per_eV_and_atom": 0.223}}, "mean_rho_lambda": {"range_across_methods_as_percent_of_their_mean": 7.6, "over_copper's_in_the_same_functional": {"r²SCAN": 1.38, "PBEsol": 1.33, "RPBE": 1.35, "r²SCAN with spin–orbit coupling": 1.39, "LAK": 1.4, "TASK": 1.39, "HSE06": 1.4}}, "sheets_in_r²SCAN_at_0_K_with_at_least_1_percent_of_the_area": [{"copies": 1, "form": "open", "percent_of_the_area": 51.0, "mean_speed_1e5_m_s": 10.4}, {"copies": 1, "form": "open", "percent_of_the_area": 49.0, "mean_speed_1e5_m_s": 8.77}], "percent_of_the_projected_states_within_0.1_eV_of_the_Fermi_level_in_r²SCAN": {"Pd s": 19, "Pd p": 5, "Pd d": 62, "Be s": 8, "Be p": 5}, "run_times": ["r²SCAN relaxation of the crystal, with a search for lower electronic states, in the DFT code (3 atoms): 182 s on 32 vCPUs (AMD EPYC).", "PBEsol relaxation of the crystal, with a search for lower electronic states, in the DFT code (3 atoms): 533 s on 32 vCPUs (Intel Xeon).", "RPBE relaxation of the crystal, with a search for lower electronic states, in the DFT code (3 atoms): 104 s on 32 vCPUs (AMD EPYC).", "r²SCAN Fermi surface, in the DFT code (3 atoms): 27 s on 16 vCPUs (Intel Xeon 6975P-C).", "PBEsol Fermi surface, in the DFT code (3 atoms): 12 s on 16 vCPUs (Intel Xeon 6975P-C).", "RPBE Fermi surface, in the DFT code (3 atoms): 16 s on 16 vCPUs (Intel Xeon 6975P-C).", "r²SCAN with spin–orbit coupling Fermi surface, in the DFT code (3 atoms): 53 s on 16 vCPUs (Intel Xeon 6975P-C).", "LAK Fermi surface, in the DFT code (3 atoms): 32 s on 16 vCPUs (Intel Xeon 6975P-C).", "TASK Fermi surface, in the DFT code (3 atoms): 26 s on 16 vCPUs (Intel Xeon 6975P-C).", "HSE06 Fermi surface, in the DFT code (3 atoms): 58 s on 16 vCPUs (Intel Xeon Platinum 8488C)."]}